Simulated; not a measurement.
{"series": "Adsorption of the chlorosilanes on amorphous Si₂N₂O with 1.7 NH₂, 3.4 OH and 3.4 NH per nm²", "what_changes": "the number of Cl", "about": "These values are gathered from the members' own records, and the series may have further members that aren't given here. A pair of members is compared in the methods that have both. The methods disagree on it if two put it in opposite orders, each by more than any stated margin, and it's otherwise too close to tell if one is within that margin. Signs are counted likewise. A percentage is null where the mean size is within the margin. Agreement between methods doesn't show that they're right.", "quantities": [{"quantity": "adsorption energy, in eV", "methods_and_checks": ["Plane-wave PAW DFT, with one adsorbate in a periodic slab's cell. A learned potential proposed the poses, r²SCAN+rVV10 relaxed the best, and the other functionals took its lowest structure, which they relaxed again on metals and left as it was elsewhere, so another form may be lower in them. Each value is for the lowest structure found in which the adsorbate stays whole, counted from the clean slab and the free adsorbate, and is negative for binding. A member that reacted in every start, or in effect in its lowest structure, is missing. Reactions weren't searched for and no barrier was calculated, so a member with no remark on a lower product may be only metastable too. Members can also differ in their cell, as each one's coverage shows, and unlike surfaces in their slab's thickness and in how fully they're ended."], "members": [{"member": "SiH4", "note": "0.8 per nm²; no bond to the surface; counted from a metastable form of the clean slab; its class is unchecked against measurements", "r²SCAN+rVV10": -0.3, "rev-vdW-DF2": -0.25, "RPBE-D3": -0.27, "HSE06-D3": -0.35, "ωB97M-V": -0.34}, {"member": "SiH2Cl2", "note": "0.8 per nm²; hydrogen-bonded; counted from a metastable form of the clean slab; its class is unchecked against measurements", "r²SCAN+rVV10": -0.5, "rev-vdW-DF2": -0.46, "RPBE-D3": -0.51, "HSE06-D3": -0.62, "ωB97M-V": -0.56}, {"member": "SiCl4", "note": "0.8 per nm²; no bond to the surface; counted from a metastable form of the clean slab; its class is unchecked against measurements", "r²SCAN+rVV10": -0.44, "rev-vdW-DF2": -0.38, "RPBE-D3": -0.42, "HSE06-D3": -0.55, "ωB97M-V": -0.5}], "agreement": {"margin": 0.05, "all methods": {"on_each_member's_sign": {"agree": 3, "disagree": 0}, "on_each_pair's_order": {"agree": 3, "disagree": 0}}, "rev-vdW-DF2 against r²SCAN+rVV10": {"on_each_member's_sign": {"agree": 3, "disagree": 0}, "on_each_pair's_order": {"agree": 3, "disagree": 0}, "mean_difference": 0.05, "mean_absolute_difference_as_percent_of_the_mean_size": 12.1, "mean_absolute_difference_in_changes_between_members_as_percent_of_their_mean_size": 10.0}, "RPBE-D3 against r²SCAN+rVV10": {"on_each_member's_sign": {"agree": 3, "disagree": 0}, "on_each_pair's_order": {"agree": 3, "disagree": 0}, "mean_difference": 0.0133, "mean_absolute_difference_as_percent_of_the_mean_size": 4.8, "mean_absolute_difference_in_changes_between_members_as_percent_of_their_mean_size": 20.0}, "HSE06-D3 against r²SCAN+rVV10": {"on_each_member's_sign": {"agree": 3, "disagree": 0}, "on_each_pair's_order": {"agree": 3, "disagree": 0}, "mean_difference": -0.0933, "mean_absolute_difference_as_percent_of_the_mean_size": 22.6, "mean_absolute_difference_in_changes_between_members_as_percent_of_their_mean_size": 35.0}, "ωB97M-V against r²SCAN+rVV10": {"on_each_member's_sign": {"agree": 3, "disagree": 0}, "on_each_pair's_order": {"agree": 3, "disagree": 0}, "mean_difference": -0.0533, "mean_absolute_difference_as_percent_of_the_mean_size": 12.9, "mean_absolute_difference_in_changes_between_members_as_percent_of_their_mean_size": 10.0}}}]}